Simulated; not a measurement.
{"property": "local vibrational modes of a defect", "host": "bixbyite Y₂O₃", "formula": "Y2O3", "defect": "Al on a site of Y paired with F on a site of O", "symbol": "Al_Y–F_O", "charge": "+1", "space_group_of_the_host": "Ia-3", "series": ["Local modes of Al on a site of Y paired with another defect, in bixbyite Y₂O₃", "Local modes of Al_Y–F_O in bixbyite Y₂O₃, by charge", "Local modes of Al_Y–F_O(+1) across hosts"], "method": "Every value is calculated by DFT, and not measured, in the plane-wave PAW program VASP 6.6.1, and is in the meta-GGA r²SCAN unless it's under another method's name. The cell has 80 sites, on the lattice of r²SCAN in our DFT code, with one mean-value k-point, a cutoff of 500 eV and the PAW files Al, F_GW_new, O_GW_new and Y_sv. Its charge has a uniform background, and its forces no correction for that. Each run began with a rough one in PBEsol, from neutral atoms, whose mismatch in charge can set off a BRMIX warning there. The form and spin that it starts from were the lowest at this charge in HSE06, in a search of many sites, shapes and spins in our DFT code, on an earlier build, in which this charge is stable for some Fermi levels. That leaves out states whose carrier spreads into the host's bands. Such a search misses a lower form in about 4% of cases. r²SCAN relaxed that start, and moved each light atom (Al#1 and F#2) by ±0.02 Å along three axes. The other force constants began as the perfect supercell's in r²SCAN, with guessed springs for new bonds. Those that a local mode needs were then calculated, by further moves along it, until at least 95% of it lay along calculated moves. That analysis is by our own code. To compare methods, the screened hybrid HSE06 and the GGAs PBEsol and RPBE were each set to relax the defect in that cell, and to move it there along the highest of those modes, up to three (only the highest of a degenerate set), allowing for a small change in their shape. All keep that one lattice. Each method's own would change its values. There is no dispersion term, spin–orbit coupling, temperature or zero-point expansion of the lattice.", "lab_check": "For modes of heavier atoms, r²SCAN passed a check against 45 measured lines in semiconductors, with none in an oxide. It found no mode for one. Its harmonic values of the rest were 2.0% off on average and 9% at worst, and its changes between defects in one host were 8% off, with the right sign in 269 of the 270 that were over 3%. HSE06 was about 2% off, and PBEsol and RPBE 3 to 4% too low. Over both H and heavier atoms, 45 isotope shifts were 4.6% off. Most of the measured lines were read in abstracts, reviews and tables, and no mode in a gap of the host's bands was among them.", "known_error": "In 95 defects in oxides, nitrides and other crystals with wide gaps, a cell of about twice this size changed local modes by 0.5% on average and 2.6% at most, but for one that relaxed otherwise. A 2×2×2 k-mesh changed those of about 120 defects by 0.2% on average and 3% at most. Harder PAW files at 950 eV changed 115 defects' modes by 0.5% on average and 7% at most. Moving every atom changed three defects' by at most 0.2%. A mode near a band's edge can count as local in one cell and not in another, and one can be missed if it's weakly localised, above all in a gap, or if it lies mostly on a displaced neighbour. Under 1,000 cm⁻¹ HSE06's values, which come from its forces, are now and then rough. ", "definitions": "A local mode here lies outside the perfect crystal's phonon bands (over 1% above their top, or in a gap and 2.5% clear of them), and has at least 30% of its kinetic energy on the light atoms and their neighbours. The defect's other atoms may have modes of their own, which are given apart, and only where they were calculated and lie over 2% above the bands. The point group is that of the atoms within about 3 Å of the defect, to 0.05 Å. Modes that it makes degenerate are given as one, at their mean, since the cell's shape and its k-points can split them, and can lower the point group too. Wavenumbers are harmonic unless they're called anharmonic, and are for each element's commonest isotope. Whether a mode shows in infrared absorption or Raman scattering isn't calculated. A light atom's force constants and own wavenumbers are with every other atom held, along its three principal axes, and aren't lines of a spectrum. Its quartiles are those of the wavenumbers among which its kinetic energy along that axis is shared once all atoms move. Inside the host's bands these are rough, since they rest mostly on the perfect crystal's force constants, and are no sharp lines. A small v is a vacancy.", "structure_in_r²SCAN": {"shape": "One Al lies on a 6-fold site of Y, with 4 O at 1.83 to 1.88 Å. One F lies 0.39 Å from a 4-fold site of O, with 3 Y at 2.26 to 2.31 Å, 3 O at 2.76 to 2.85 Å and 1 Al at 2.90 Å. Those two atoms are 2.90 Å apart.", "point_group": "C1", "atoms_Å": {"Al#1": "0.000 0.000 0.000", "F#2": "-1.730 1.764 -1.514", "O#3": "1.192 -0.932 1.020", "O#4": "1.130 1.002 -1.075", "O#5": "-0.892 1.187 1.154", "O#6": "-0.896 -1.055 -1.280", "Y#7": "-2.608 2.692 0.345", "Y#8": "0.123 2.349 -2.719", "Y#9": "-2.575 -0.031 -2.690", "O#10": "-1.181 1.054 -4.123", "O#11": "-3.618 3.826 -1.275", "O#12": "-1.664 -1.654 1.439"}, "largest_force_left_eV/Å": 0.006}, "electrons_in_r²SCAN": {"net_spin_μB": 0, "least_gap_within_one_spin_at_the_k_point_eV": 4.65, "energies_of_other_net_spins_above_it_unrelaxed_eV": {"2 μB": 4.76}}, "top_of_the_host's_phonon_bands_in_r²SCAN": "619 cm⁻¹, from the force constants of a perfect cell of 160 sites. Those lack the long-range field of the longest longitudinal optical waves, which may lie higher, or in a gap. Without that field a gap among the optical bands can also close, and a mode in it then isn't listed.", "local_modes": [{"r²SCAN_wavenumber_cm⁻¹": 654, "degeneracy": 1, "lies": "6% above the host's phonon bands, but so near them that the longest longitudinal optical waves, which the cell lacks, may reach it", "motion": "It mainly stretches O#3–Al#1.", "shares_of_its_kinetic_energy": {"O#3": 0.42, "Al#1": 0.19, "O#12": 0.08}, "moves_for_a_longest_of_1": {"Al#1": "-0.34 0.22 -0.33", "O#3": "0.61 -0.53 0.58", "O#4": "0.12 0.05 -0.04", "O#5": "0.01 0.02 0.14", "O#6": "0.06 -0.03 0.02", "O#10": "0.07 -0.02 -0.11", "O#12": "0.22 0.05 0.37"}, "changes_of_bonds_with_those_moves": {"Al#1–O#3": 1.52, "Al#1–O#6": -0.29, "F#2–O#10": 0.14}, "isotopes_in_r²SCAN": [{"change": "¹⁸O in place of ¹⁶O at O#3", "wavenumber_cm⁻¹": 642, "shift_cm⁻¹": -12.3}], "by_method_cm⁻¹": {"r²SCAN": 654, "HSE06": 649, "PBEsol": 623, "RPBE": 641}, "methods'_range_as_%_of_their_mean": 4.8}], "light_atoms_in_r²SCAN": [{"atom": "Al#1", "neighbours_Å": {"O#3": 1.825, "O#4": 1.854, "O#5": 1.881, "O#6": 1.885}, "principal_axes": [{"axis": "-0.66 0.43 -0.62", "force_constant_eV/Å²": 20.5, "own_wavenumber_cm⁻¹": 455, "quartiles_cm⁻¹": [270, 430, 540]}, {"axis": "-0.29 0.62 0.73", "force_constant_eV/Å²": 17.4, "own_wavenumber_cm⁻¹": 418, "quartiles_cm⁻¹": [270, 430, 490]}, {"axis": "0.70 0.66 -0.28", "force_constant_eV/Å²": 15.2, "own_wavenumber_cm⁻¹": 391, "quartiles_cm⁻¹": [210, 370, 480]}]}, {"atom": "F#2", "neighbours_Å": {"Y#7": 2.256, "Y#8": 2.287, "Y#9": 2.306, "O#10": 2.759, "O#11": 2.806}, "principal_axes": [{"axis": "-0.37 0.40 0.84", "force_constant_eV/Å²": 11.6, "own_wavenumber_cm⁻¹": 407, "quartiles_cm⁻¹": [370, 420, 430]}, {"axis": "0.72 0.69 -0.01", "force_constant_eV/Å²": 5.88, "own_wavenumber_cm⁻¹": 290, "quartiles_cm⁻¹": [280, 280, 300]}, {"axis": "0.58 -0.61 0.54", "force_constant_eV/Å²": 2.87, "own_wavenumber_cm⁻¹": 203, "quartiles_cm⁻¹": [160, 170, 190]}]}], "bonds_by_method_Å": {"mean from Al#1 to O#3, O#4, O#5 and O#6": {"r²SCAN": 1.861, "HSE06": 1.865, "PBEsol": 1.881, "RPBE": 1.876}, "mean from F#2 to Y#7, Y#8 and Y#9": {"r²SCAN": 2.283, "HSE06": 2.286, "PBEsol": 2.287, "RPBE": 2.291}}, "host_crystal": {"primitive_cell_Å": ["5.3045 5.3045 5.3045", "5.3045 -5.3045 -5.3045", "-5.3045 5.3045 -5.3045"], "supercell_matrices": {"80 sites": [[1, 0, 1], [0, 1, 1], [-1, -1, 0]]}}, "run_times": ["r²SCAN relaxation, force constants and local modes, in VASP, in the small cell (80 atoms): 4,036 s on 16 vCPUs (AMD EPYC).", "HSE06 relaxation and displacements, in VASP, in the small cell (80 atoms): 2,557 s on 32 vCPUs (AMD EPYC).", "PBEsol relaxation and displacements, in VASP, in the small cell (80 atoms): 736 s on 16 vCPUs (AMD EPYC).", "RPBE relaxation and displacements, in VASP, in the small cell (80 atoms): 602 s on 16 vCPUs (AMD EPYC).", "r²SCAN single point at another spin, in VASP, in the small cell (80 atoms): 400 s on 16 vCPUs (Intel Xeon)."]}